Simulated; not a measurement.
{"series": "Reactions of SiH(CH3)3 in the gas: insertion at Si–CH3", "what_changes": "the other molecule", "about": "These values are gathered from the members' own records, and the series may have further members that aren't given here. A pair of members is compared in the methods that have both. The methods disagree on it if two put it in opposite orders, each by more than any stated margin, and it's otherwise too close to tell if one is within that margin. Signs are counted likewise. A percentage is null where the mean size is within the margin. Agreement between methods doesn't show that they're right.", "quantities": [{"quantity": "the reaction's enthalpy at 298 K, in kJ/mol", "methods_and_checks": ["Single points in def2-TZVPD in PySCF, on ωB97X-D3(BJ) structures (or in a few cases ωB97X-V's) that the learned potential OrbMol-v2 proposed, with harmonic thermal terms. Each is one reaction of free molecules in the gas, which was listed by rule, and the pair may react faster in another way. Against measurements on small molecules, ωB97M-V missed three of our five marks. Its reaction enthalpies are off by 7 kJ/mol on average (8%) in 27 cases with no transition metal, which passed, and by 20 (24%) in 14 with one, which missed. Its 16 rates of abstraction are off threefold on average, which passed. Its 12 other rates are off twentyfold, and their changes between like cases by 106%, which missed. The worst are its only two of transition metals: Ti(NMe2)4 with NH3 is ten million times too slow, for no known reason, and Fe(CO)4 with H2, which changes spin, 20,000 times too fast. Its 20 activation energies are off by 7 kJ/mol (42%), which missed. In that order CCSD(T), which lacks that Ti case, is off by 6%, 16%, elevenfold, eightfold and 21%. Four more cases have no calculated rate. Nearly all the rates are of silanes and germanes, and none is of Mo, W, Ru, Rh or Ir, nor of an exchange between centres, a silylation, an addition to an oxo or a transfer of O."], "members": [{"member": "SiH(CH3)3 + GeH2 → CH3GeH2SiH(CH3)CH3", "note": "Its own record has doubts.", "ωB97M-V": -143.9, "PW6B95-D3(BJ)": -150.4, "PBE0-D3(BJ)": -168.4, "r²SCAN-D4": -169.4}, {"member": "SiH(CH3)3 + SiCl2 → CH3SiH(CH3)SiCl2CH3", "note": "Its own record has doubts.", "ωB97M-V": -142.1, "PW6B95-D3(BJ)": -151.8, "PBE0-D3(BJ)": -170.6, "r²SCAN-D4": -168.0}, {"member": "SiH(CH3)3 + SiF2 → CH3SiH(CH3)SiF2CH3", "note": "Its own record has doubts.", "ωB97M-V": -118.7, "PW6B95-D3(BJ)": -134.3, "PBE0-D3(BJ)": -151.3, "r²SCAN-D4": -154.2}, {"member": "SiH(CH3)3 + SiH2 → CH3SiH2SiH(CH3)CH3", "note": "Its own record has doubts.", "ωB97M-V": -207.5, "PW6B95-D3(BJ)": -223.2, "PBE0-D3(BJ)": -238.0, "r²SCAN-D4": -240.0}, {"member": "SiH(CH3)3 + SiHCl → CH3SiH(CH3)SiHClCH3", "note": "Its own record has doubts.", "ωB97M-V": -180.4, "PW6B95-D3(BJ)": -192.4, "PBE0-D3(BJ)": -209.4, "r²SCAN-D4": -209.4}], "agreement": {"margin": 4.0, "all methods": {"on_each_member's_sign": {"agree": 5, "disagree": 0}, "on_each_pair's_order": {"agree": 9, "disagree": 0, "too_close_to_tell": 1}}, "PW6B95-D3(BJ) against ωB97M-V": {"on_each_member's_sign": {"agree": 5, "disagree": 0}, "on_each_pair's_order": {"agree": 9, "disagree": 0, "too_close_to_tell": 1}, "mean_difference": -11.9, "mean_absolute_difference_as_percent_of_the_mean_size": 7.5, "mean_absolute_difference_in_changes_between_members_as_percent_of_their_mean_size": 11.3}, "PBE0-D3(BJ) against ωB97M-V": {"on_each_member's_sign": {"agree": 5, "disagree": 0}, "on_each_pair's_order": {"agree": 9, "disagree": 0, "too_close_to_tell": 1}, "mean_difference": -29.0, "mean_absolute_difference_as_percent_of_the_mean_size": 18.3, "mean_absolute_difference_in_changes_between_members_as_percent_of_their_mean_size": 8.4}, "r²SCAN-D4 against ωB97M-V": {"on_each_member's_sign": {"agree": 5, "disagree": 0}, "on_each_pair's_order": {"agree": 9, "disagree": 0, "too_close_to_tell": 1}, "mean_difference": -29.7, "mean_absolute_difference_as_percent_of_the_mean_size": 18.7, "mean_absolute_difference_in_changes_between_members_as_percent_of_their_mean_size": 12.3}}}, {"quantity": "the enthalpy of the fastest path's highest saddle over the free reactants at 298 K, in kJ/mol", "methods_and_checks": ["Single points in def2-TZVPD in PySCF, on ωB97X-D3(BJ) structures (or in a few cases ωB97X-V's) that the learned potential OrbMol-v2 proposed, with harmonic thermal terms. Each is one reaction of free molecules in the gas, which was listed by rule, and the pair may react faster in another way. Against measurements on small molecules, ωB97M-V missed three of our five marks. Its reaction enthalpies are off by 7 kJ/mol on average (8%) in 27 cases with no transition metal, which passed, and by 20 (24%) in 14 with one, which missed. Its 16 rates of abstraction are off threefold on average, which passed. Its 12 other rates are off twentyfold, and their changes between like cases by 106%, which missed. The worst are its only two of transition metals: Ti(NMe2)4 with NH3 is ten million times too slow, for no known reason, and Fe(CO)4 with H2, which changes spin, 20,000 times too fast. Its 20 activation energies are off by 7 kJ/mol (42%), which missed. In that order CCSD(T), which lacks that Ti case, is off by 6%, 16%, elevenfold, eightfold and 21%. Four more cases have no calculated rate. Nearly all the rates are of silanes and germanes, and none is of Mo, W, Ru, Rh or Ir, nor of an exchange between centres, a silylation, an addition to an oxo or a transfer of O."], "members": [{"member": "SiH(CH3)3 + GeH2 → CH3GeH2SiH(CH3)CH3", "note": "Its own record has doubts.", "ωB97M-V": 63.9, "PW6B95-D3(BJ)": 51.5, "PBE0-D3(BJ)": 39.8, "r²SCAN-D4": 34.1}, {"member": "SiH(CH3)3 + SiCl2 → CH3SiH(CH3)SiCl2CH3", "note": "Its own record has doubts.", "ωB97M-V": 105.9, "PW6B95-D3(BJ)": 91.1, "PBE0-D3(BJ)": 78.4, "r²SCAN-D4": 78.5}, {"member": "SiH(CH3)3 + SiF2 → CH3SiH(CH3)SiF2CH3", "note": "Its own record has doubts.", "ωB97M-V": 135.2, "PW6B95-D3(BJ)": 116.3, "PBE0-D3(BJ)": 104.5, "r²SCAN-D4": 98.1}, {"member": "SiH(CH3)3 + SiH2 → CH3SiH2SiH(CH3)CH3", "note": "Its own record has doubts.", "ωB97M-V": 36.2, "PW6B95-D3(BJ)": 18.1, "PBE0-D3(BJ)": 7.8, "r²SCAN-D4": 4.9}, {"member": "SiH(CH3)3 + SiHCl → CH3SiH(CH3)SiHClCH3", "note": "Its own record has doubts.", "ωB97M-V": 71.7, "PW6B95-D3(BJ)": 55.9, "PBE0-D3(BJ)": 44.6, "r²SCAN-D4": 41.7}], "agreement": {"margin": 4.0, "all methods": {"on_each_member's_sign": {"agree": 5, "disagree": 0}, "on_each_pair's_order": {"agree": 10, "disagree": 0}}, "PW6B95-D3(BJ) against ωB97M-V": {"on_each_member's_sign": {"agree": 5, "disagree": 0}, "on_each_pair's_order": {"agree": 10, "disagree": 0}, "mean_difference": -16.0, "mean_absolute_difference_as_percent_of_the_mean_size": 19.4, "mean_absolute_difference_in_changes_between_members_as_percent_of_their_mean_size": 6.8}, "PBE0-D3(BJ) against ωB97M-V": {"on_each_member's_sign": {"agree": 5, "disagree": 0}, "on_each_pair's_order": {"agree": 10, "disagree": 0}, "mean_difference": -27.6, "mean_absolute_difference_as_percent_of_the_mean_size": 33.4, "mean_absolute_difference_in_changes_between_members_as_percent_of_their_mean_size": 6.0}, "r²SCAN-D4 against ωB97M-V": {"on_each_member's_sign": {"agree": 5, "disagree": 0}, "on_each_pair's_order": {"agree": 10, "disagree": 0}, "mean_difference": -31.1, "mean_absolute_difference_as_percent_of_the_mean_size": 37.7, "mean_absolute_difference_in_changes_between_members_as_percent_of_their_mean_size": 8.7}}}]}